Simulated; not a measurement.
{"material": "I4₁/a HfGeO₄(112) on R-3m KTbS₂(0001)", "family": "junctions of semiconductors and insulators", "design": {"substrate": "KTbS2", "film": "HfGeO4", "fit": 1}, "method": "One abrupt interface between two stoichiometric slabs in vacuum, at 0 K, with the film strained to the substrate. Indices are on the axes of each space group's standard setting. Each crystal was relaxed beforehand in r²SCAN+rVV10 in VASP. The learned potential PET-MAD ranked its faces and endings, and with D3 chose the arrangement, and but for magnetic metals and some other magnets set the film's thinning and inner displacements and each slab's far face, which DFT holds as they are. r²SCAN+rVV10 in our DFT code (PAW, 480 eV, dipole correction) relaxed up to 6 Å on each side of the interface, and the same atoms of each slab alone, for up to three pairs of endings. The values are those of the pair with the highest work of separation less the cost of its two cuts, which is the potential's less what the bare slabs gain in DFT. Band edges are those of the unstrained bulk crystals in HSE06, plus any spin–orbit shift from r²SCAN in VASP, lined up by the atoms' potentials in each slab's middle, and followed to the interface along any field there.", "check_against_measurements": {"summary": "The valence offsets were compared with published measurements on 103 pairs, whatever face was measured, and the conduction offsets on 40, many of them derived from measured gaps. They were 0.91 and 0.93 eV off (root mean square). Half of the valence offsets were within 0.38 eV, but 19 missed by over 1 eV, and the worst by 3.9 eV. Sorted afterwards, those with a face that is said to be made neutral by a partly filled plane, or with a warning of a field, did no better than predicting no change, and those with a gap of over 6 eV were about 1.2 eV off. The work and the dipole are unchecked. About a fifth of the library was added after this comparison: most of its magnets, ordered alloys and semimetals, every crystal of over 24 atoms, and those with Pr, Nd or a noble gas.", "properties": {"valence offset": {"bar": "missed, with a mean error in a change of 0.92 eV, against a bar of 0.35 and 1.76 for predicting no change", "least_change_taken_as_resolved": "0.95 eV"}, "conduction offset": {"bar": "missed, with a mean error in a change of 0.70 eV, against a bar of 0.35 and 1.42 for predicting no change", "least_change_taken_as_resolved": "0.95 eV"}}}, "known_limit": "Where our DFT code holds a lanthanide's 4f shell in the core, it uses pslibrary's PAW files with an added f projector. That projector was set by agreement with VASP, so a repeat in VASP isn't wholly independent. Our DFT code often warns that a k-mesh, which is shifted off Γ, lacks the crystal's symmetry. For 107 bulk crystals with that warning, the HSE06 gaps were within 0.1 eV of VASP's. Its effect on the slabs is untested.", "warnings": ["The 4f electrons of Tb are held in the core, as for a trivalent atom, by pslibrary's PAW files with an added f projector that was set by agreement with VASP.", "Nothing tests how far the two crystals would react in time, or whether this interface could be grown. Other faces, endings or oxygen contents can give very different values."], "caution": "Some of these results are doubtful; see the notes after them.", "substrate": {"formula": "KTbS2", "space_group": "R-3m", "lattice_lengths_A": [4.038, 4.038, 21.829], "face": "(0001)", "cells_in_the_ending": 2, "outer_planes_before_relaxing": "K, S₂ at 2.1 Å", "on_the_relaxed_bare_face": "each element's outermost atom lies at a depth of 0.0 Å for K, 1.8 Å for S and 3.3 Å for Tb", "hse06_gap_eV": 3.14, "r2scan_rvv10_gap_without_spin_orbit_coupling_eV": 2.6, "spin_orbit_coupling_included": true, "bare_ionisation_energy_eV": 2.39, "bare_electron_affinity_eV": -0.75}, "film": {"formula": "HfGeO4", "space_group": "I4_1/a", "lattice_lengths_A": [4.846, 4.846, 10.453], "face": "(112)", "cells_in_the_ending": 1, "outer_planes_before_relaxing": "O, O₂ at 0.4 Å, Hf₂Ge₂O at 1.1 Å, O at 1.3 Å", "on_the_relaxed_bare_face": "each element's outermost atom lies at a depth of 0.0 Å for O, 1.0 Å for Hf and 1.1 Å for Ge", "note": "The lattice lengths are the unstrained crystal's, and the bare levels the strained film's.", "hse06_gap_eV": 6.24, "r2scan_rvv10_gap_without_spin_orbit_coupling_eV": 5.04, "spin_orbit_coupling_included": true, "bare_ionisation_energy_eV": 9.02, "bare_electron_affinity_eV": 2.77}, "fit": "2 cells of HfGeO₄(112) on 6 of KTbS₂(0001), with [1-10] along [1-100], in 84.7 Å² and 240 atoms; the film is strained by +2.1% and −3.1% in the plane and +0.7% along its normal", "values": {"valence_offset_eV": -3.2, "conduction_offset_eV": -0.09, "work_of_separation_J_per_m2": 0.36, "shortest_distance_across_A": 2.6, "interface_dipole_eV": 3.43, "alignment": "between types I and II, as the two conduction edges are nearly level"}, "standard_errors": {}, "definitions": {"valence_offset_eV": "The film's valence edge less the substrate's.", "conduction_offset_eV": "The film's conduction edge less the substrate's.", "work_of_separation_J_per_m2": "The energy to part the interface into two relaxed slabs, with the film still strained.", "shortest_distance_across_A": "The shortest distance between an atom of the substrate and one of the film.", "interface_dipole_eV": "How far joining raises the film's levels against the substrate's, from where a common vacuum level puts them."}, "search": ["the learned potential PET-MAD, with D3's dispersion, relaxed 32 placings, and has a work of separation of 0.68 J/m² for this one", "KTbS₂(0001) is made neutral by a partly filled outer plane, and ends, before relaxing and in 2 cells of its face, in K, S₂ at 2.1 Å", "HfGeO₄ ends, before relaxing and in one cell of its face, in O, O₂ at 0.4 Å, Hf₂Ge₂O at 1.1 Å, O at 1.3 Å", "the potential has no spin, and was given Y in place of Tb"], "other_endings": [], "bonding": "shortest distance across 2.60 Å (O–K, the film's atom first); contacts within 1.17 times their covalent radii and 0.7 Å of both atoms' shortest: O–K 4.7 per nm² at 2.60–3.01 Å, Ge–K 1.2 per nm² at 3.24 Å", "structure": {"cell_A": [[-6.057, -3.497, 0.0], [6.057, -10.492, 0.0], [0.0, 0.0, 56.0]], "symbols": "K S S Tb Tb S S K K S S Tb Tb S S K K S S Tb Tb S S K K S S Tb Tb S S K K S S Tb Tb S S K K S S Tb Tb S S K K S S Tb Tb S S K K S S Tb Tb S S K K S S Tb Tb S S K O O O O Hf Hf Ge Ge O O O O O O O O Hf Hf Ge Ge O O O O O O O O Hf Hf Ge Ge O O O O O O O O Hf Hf Ge Ge O O O O O O O O Hf Hf Ge Ge O O O O O O O O Hf Hf Ge Ge O O O O O O O O Hf Hf Ge Ge O O O O O O O O Hf Hf Ge Ge O O O O O O O O Hf Hf Ge Ge O O O O O O O O Hf Hf Ge Ge O O O O O O O O Hf Hf Ge Ge O O O O O O O O Hf Hf Ge Ge O O O O O O O O Hf Hf Ge Ge O O O O O O O O Hf Hf Ge Ge O O O O", "substrate_atoms": 72, "positions_from_the_learned_potential_A": [[-0.03, -7.01, 6.56], [-2.01, -8.15, 8.43], [2.01, -8.17, 8.4], [2.03, -5.82, 9.87], [-0.02, -9.34, 9.92], [0.02, -6.98, 11.38], [4.02, -7.0, 11.38], [2.02, -8.16, 13.51], [-2.02, -8.16, 13.51], [0.0, -9.33, 15.65], [2.02, -5.83, 15.65], [-2.02, -10.49, 17.14], [0.0, -6.99, 17.14], [2.02, -8.16, 18.63], [-2.02, -8.16, 18.63], [2.02, -5.83, 20.78], [0.0, -9.33, 20.78], [-0.01, -7.01, 22.81], [-2.0, -10.5, 22.84], [-2.05, -8.19, 24.39], [2.03, -8.16, 24.36], [1.99, -5.84, 25.79], [0.0, -9.31, 25.81], [-0.09, -7.01, 27.83], [-2.05, -3.51, 6.56], [-4.03, -4.66, 8.43], [-0.01, -4.67, 8.4], [0.02, -2.32, 9.87], [-2.04, -5.84, 9.92], [-2.0, -3.49, 11.38], [2.0, -3.51, 11.38], [0.0, -4.66, 13.51], [-4.04, -4.66, 13.51], [-2.02, -5.83, 15.65], [0.0, -2.33, 15.65], [-4.04, -6.99, 17.14], [-2.02, -3.5, 17.14], [-0.0, -4.66, 18.63], [-4.04, -4.66, 18.63], [0.0, -2.33, 20.78], [-2.02, -5.83, 20.78], [-2.04, -3.5, 22.81], [-4.02, -6.99, 22.81], [-4.05, -4.66, 24.39], [0.02, -4.67, 24.32], [0.0, -2.34, 25.73], [-2.0, -5.83, 25.76], [-1.88, -3.55, 27.75], [1.99, -10.51, 6.56], [0.01, -11.65, 8.43], [4.03, -11.66, 8.4], [4.05, -9.32, 9.87], [2.0, -12.84, 9.92], [2.03, -10.48, 11.38], [6.04, -10.5, 11.38], [4.04, -11.66, 13.51], [0.0, -11.66, 13.51], [2.02, -12.82, 15.65], [4.04, -9.33, 15.65], [0.0, -13.99, 17.14], [2.02, -10.49, 17.14], [4.04, -11.66, 18.63], [-0.0, -11.66, 18.63], [4.04, -9.33, 20.78], [2.02, -12.82, 20.78], [1.99, -10.51, 22.83], [0.01, -13.97, 22.84], [-0.02, -11.68, 24.43], [4.04, -11.65, 24.35], [4.01, -9.35, 25.78], [-4.01, -2.32, 25.84], [1.93, -10.4, 27.95], [-3.11, -7.21, 49.44], [-0.79, -5.85, 49.09], [1.91, -7.07, 48.8], [-0.66, -8.69, 48.72], [-2.86, -8.75, 48.3], [-2.73, -5.5, 48.39], [0.17, -7.12, 48.39], [0.04, -3.28, 47.85], [-4.87, -5.51, 48.29], [-1.49, -4.03, 47.42], [1.2, -4.63, 47.53], [-2.25, -7.05, 47.09], [0.45, -7.01, 46.58], [3.0, -5.78, 46.21], [-3.43, -4.92, 46.14], [0.13, -3.11, 45.83], [0.94, -8.67, 45.41], [1.02, -5.21, 45.48], [-1.97, -10.37, 45.39], [-2.07, -6.84, 45.36], [-1.1, -5.38, 45.15], [-3.66, -7.24, 44.65], [-1.0, -8.06, 44.63], [1.59, -6.86, 44.28], [-4.74, -5.07, 43.66], [-2.18, -3.86, 43.31], [0.45, -4.68, 43.28], [-2.03, -6.53, 42.73], [-4.17, -6.75, 42.51], [-1.13, -8.49, 42.54], [-1.11, -5.02, 42.52], [1.87, -6.72, 42.53], [2.78, -5.21, 42.32], [0.31, -7.06, 41.76], [-0.09, -2.63, 41.74], [-3.59, -4.92, 41.39], [-0.8, -4.9, 40.78], [1.76, -3.69, 40.43], [-1.67, -8.01, 40.4], [1.91, -6.36, 39.84], [-0.23, -6.58, 39.62], [-0.22, -3.07, 39.66], [-3.23, -8.35, 39.63], [-3.28, -4.8, 39.65], [0.66, -8.54, 39.44], [-4.84, -5.14, 38.88], [-2.21, -5.96, 38.85], [0.35, -4.74, 38.5], [-2.92, -8.23, 37.89], [-0.36, -7.01, 37.54], [2.27, -7.84, 37.51], [-3.23, -4.44, 36.95], [-2.35, -9.9, 36.74], [-2.34, -6.39, 36.77], [0.71, -8.17, 36.74], [0.66, -4.63, 36.76], [1.58, -3.12, 36.55], [-0.9, -4.97, 35.99], [1.73, -5.79, 35.97], [-1.77, -8.07, 35.62], [0.99, -8.02, 34.99], [3.59, -6.83, 34.62], [-2.86, -5.94, 34.61], [0.67, -4.31, 34.06], [-1.48, -4.43, 33.89], [1.66, -6.25, 33.87], [1.61, -2.81, 33.91], [-1.52, -8.07, 33.9], [-0.59, -6.55, 33.47], [-3.05, -8.27, 33.05], [-0.4, -9.11, 33.05], [2.14, -7.91, 32.65], [-4.24, -6.13, 32.17], [-1.68, -4.98, 31.84], [1.07, -5.78, 31.74], [-1.47, -7.61, 30.9], [2.35, -4.18, 30.89], [-3.6, -4.4, 31.0], [-0.58, -6.29, 31.58], [-0.56, -2.58, 30.91], [3.29, -6.24, 30.51], [0.88, -8.2, 30.16], [0.42, -3.84, 30.18], [-3.28, -5.96, 29.85], [-0.08, -12.46, 49.44], [2.24, -11.1, 49.09], [-1.12, -1.82, 48.8], [-3.68, -3.44, 48.72], [-5.89, -3.51, 48.3], [0.29, -10.75, 48.39], [-2.86, -1.88, 48.39], [3.07, -8.52, 47.85], [-1.85, -10.76, 48.29], [1.54, -9.28, 47.42], [4.23, -9.88, 47.53], [0.78, -12.29, 47.09], [-2.58, -1.76, 46.58], [-0.03, -0.54, 46.21], [-0.4, -10.16, 46.14], [3.16, -8.36, 45.83], [-2.09, -3.42, 45.41], [4.05, -10.45, 45.48], [-5.0, -5.13, 45.39], [0.96, -12.09, 45.36], [1.93, -10.63, 45.15], [-0.63, -12.48, 44.65], [-4.03, -2.81, 44.63], [-1.44, -1.61, 44.28], [-1.71, -10.32, 43.66], [0.85, -9.11, 43.31], [3.48, -9.93, 43.28], [1.0, -11.77, 42.73], [-1.14, -12.0, 42.51], [-4.16, -3.24, 42.54], [1.92, -10.27, 42.52], [-1.16, -1.47, 42.53], [5.81, -10.46, 42.32], [-2.72, -1.81, 41.76], [2.94, -7.88, 41.74], [-0.56, -10.16, 41.39], [2.23, -10.15, 40.78], [4.79, -8.93, 40.43], [-4.7, -2.76, 40.4], [-1.11, -1.11, 39.84], [2.8, -11.82, 39.62], [2.81, -8.31, 39.66], [-0.2, -13.59, 39.63], [-0.25, -10.04, 39.65], [-2.36, -3.29, 39.44], [-1.81, -10.38, 38.88], [0.82, -11.2, 38.85], [3.38, -9.99, 38.5], [0.11, -13.47, 37.89], [2.67, -12.26, 37.54], [-0.76, -2.59, 37.51], [-0.2, -9.68, 36.95], [-5.38, -4.66, 36.74], [0.69, -11.64, 36.77], [-2.32, -2.93, 36.74], [3.69, -9.87, 36.76], [4.6, -8.37, 36.55], [2.13, -10.21, 35.99], [4.76, -11.03, 35.97], [-4.8, -2.82, 35.62], [-2.04, -2.77, 35.0], [0.55, -1.6, 34.63], [0.18, -11.18, 34.6], [3.69, -9.53, 34.08], [1.56, -9.68, 33.86], [-1.37, -0.99, 33.89], [-1.4, -11.55, 33.89], [-4.55, -2.79, 33.9], [2.46, -11.79, 33.47], [-0.03, -13.5, 33.08], [-3.45, -3.87, 33.08], [-0.88, -2.66, 32.71], [-1.2, -11.37, 32.16], [1.38, -10.26, 31.82], [4.12, -10.98, 31.8], [1.52, -12.89, 30.96], [5.39, -9.43, 30.9], [-0.51, -9.66, 30.95], [2.51, -11.58, 31.55], [2.47, -7.84, 30.84], [0.26, -1.0, 30.55], [-2.22, -2.82, 30.31], [3.49, -9.11, 30.16], [-0.22, -11.23, 29.83]], "relaxed_positions_A": [[-0.03, -7.01, 6.56], [-2.01, -8.15, 8.43], [2.01, -8.17, 8.4], [2.03, -5.82, 9.87], [-0.02, -9.34, 9.92], [0.02, -6.98, 11.38], [4.02, -7.0, 11.38], [2.02, -8.16, 13.51], [-2.02, -8.16, 13.51], [0.0, -9.33, 15.65], [2.02, -5.83, 15.65], [-2.02, -10.49, 17.14], [0.0, -6.99, 17.14], [2.02, -8.16, 18.63], [-2.02, -8.16, 18.63], [2.02, -5.83, 20.78], [0.0, -9.33, 20.78], [-0.02, -7.0, 22.89], [-2.02, -10.49, 22.92], [-2.05, -8.17, 24.43], [2.02, -8.14, 24.42], [1.98, -5.82, 25.88], [-0.02, -9.28, 25.88], [-0.1, -6.96, 27.96], [-2.05, -3.51, 6.56], [-4.03, -4.66, 8.43], [-0.01, -4.67, 8.4], [0.02, -2.32, 9.87], [-2.04, -5.84, 9.92], [-2.0, -3.49, 11.38], [2.0, -3.51, 11.38], [0.0, -4.66, 13.51], [-4.04, -4.66, 13.51], [-2.02, -5.83, 15.65], [0.0, -2.33, 15.65], [-4.04, -6.99, 17.14], [-2.02, -3.5, 17.14], [0.0, -4.66, 18.63], [-4.04, -4.66, 18.63], [0.0, -2.33, 20.78], [-2.02, -5.83, 20.78], [-2.04, -3.48, 22.89], [-4.03, -6.98, 22.89], [-4.05, -4.65, 24.44], [0.01, -4.65, 24.38], [-0.0, -2.33, 25.82], [-2.01, -5.83, 25.83], [-1.9, -3.58, 27.8], [1.99, -10.51, 6.56], [0.01, -11.65, 8.43], [4.03, -11.66, 8.4], [4.05, -9.32, 9.87], [2.0, -12.84, 9.92], [2.03, -10.48, 11.38], [6.04, -10.5, 11.38], [4.04, -11.66, 13.51], [0.0, -11.66, 13.51], [2.02, -12.82, 15.65], [4.04, -9.33, 15.65], [0.0, -13.99, 17.14], [2.02, -10.49, 17.14], [4.04, -11.66, 18.63], [0.0, -11.66, 18.63], [4.04, -9.33, 20.78], [2.02, -12.82, 20.78], [1.99, -10.49, 22.92], [0.0, -13.96, 22.92], [-0.02, -11.66, 24.48], [4.04, -11.64, 24.42], [4.01, -9.33, 25.87], [-4.02, -2.31, 25.91], [1.92, -10.34, 27.94], [-3.08, -7.25, 49.46], [-0.75, -5.89, 49.11], [1.94, -7.11, 48.83], [-0.62, -8.73, 48.74], [-2.83, -8.8, 48.32], [-2.7, -5.54, 48.41], [0.2, -7.16, 48.41], [0.08, -3.32, 47.88], [-4.84, -5.55, 48.31], [-1.46, -4.07, 47.45], [1.24, -4.68, 47.55], [-2.21, -7.09, 47.12], [0.48, -7.05, 46.6], [3.03, -5.82, 46.24], [-3.39, -4.96, 46.16], [0.17, -3.16, 45.85], [0.98, -8.71, 45.43], [1.06, -5.25, 45.5], [-1.93, -10.41, 45.41], [-2.04, -6.89, 45.39], [-1.06, -5.42, 45.17], [-3.62, -7.28, 44.67], [-0.97, -8.1, 44.65], [1.63, -6.9, 44.3], [-4.7, -5.11, 43.69], [-2.15, -3.9, 43.34], [0.48, -4.73, 43.31], [-1.99, -6.57, 42.75], [-4.14, -6.79, 42.53], [-1.1, -8.53, 42.57], [-1.08, -5.06, 42.54], [1.9, -6.76, 42.56], [2.82, -5.25, 42.35], [0.34, -7.1, 41.79], [-0.06, -2.67, 41.76], [-3.56, -4.96, 41.41], [-0.76, -4.94, 40.8], [1.79, -3.73, 40.45], [-1.63, -8.05, 40.42], [1.95, -6.4, 39.86], [-0.2, -6.62, 39.65], [-0.19, -3.11, 39.68], [-3.2, -8.39, 39.65], [-3.25, -4.84, 39.67], [0.7, -8.58, 39.46], [-4.81, -5.18, 38.9], [-2.17, -6.0, 38.88], [0.38, -4.78, 38.53], [-2.88, -8.27, 37.92], [-0.33, -7.05, 37.57], [2.31, -7.88, 37.54], [-3.2, -4.48, 36.98], [-2.32, -9.94, 36.76], [-2.3, -6.44, 36.8], [0.74, -8.22, 36.77], [0.69, -4.67, 36.79], [1.61, -3.16, 36.58], [-0.87, -5.01, 36.02], [1.77, -5.83, 35.99], [-1.74, -8.11, 35.64], [1.03, -8.08, 35.02], [3.63, -6.85, 34.66], [-2.83, -5.98, 34.65], [0.71, -4.35, 34.1], [-1.46, -4.46, 33.92], [1.7, -6.3, 33.87], [1.63, -2.83, 33.94], [-1.47, -8.12, 33.91], [-0.56, -6.59, 33.5], [-3.0, -8.32, 33.07], [-0.35, -9.15, 33.08], [2.19, -7.94, 32.67], [-4.18, -6.16, 32.21], [-1.64, -5.0, 31.89], [1.1, -5.81, 31.77], [-1.41, -7.64, 30.92], [2.4, -4.19, 30.9], [-3.56, -4.38, 31.05], [-0.55, -6.31, 31.61], [-0.53, -2.61, 30.94], [3.34, -6.28, 30.53], [0.94, -8.26, 30.17], [0.47, -3.88, 30.23], [-3.24, -5.97, 29.9], [-0.05, -12.5, 49.46], [2.28, -11.14, 49.11], [-1.09, -1.86, 48.83], [-3.65, -3.48, 48.74], [-5.86, -3.55, 48.32], [0.33, -10.79, 48.41], [-2.83, -1.92, 48.41], [3.1, -8.56, 47.88], [-1.81, -10.8, 48.31], [1.57, -9.32, 47.45], [4.27, -9.92, 47.55], [0.82, -12.33, 47.12], [-2.55, -1.8, 46.6], [0.0, -0.58, 46.24], [-0.36, -10.2, 46.16], [3.2, -8.4, 45.85], [-2.05, -3.47, 45.43], [4.08, -10.5, 45.5], [-4.96, -5.17, 45.41], [0.99, -12.13, 45.39], [1.97, -10.67, 45.17], [-0.59, -12.53, 44.67], [-3.99, -2.85, 44.65], [-1.4, -1.65, 44.3], [-1.67, -10.36, 43.69], [0.88, -9.15, 43.34], [3.51, -9.97, 43.31], [1.04, -11.82, 42.75], [-1.11, -12.04, 42.53], [-4.13, -3.28, 42.57], [1.95, -10.31, 42.54], [-1.13, -1.51, 42.56], [5.85, -10.5, 42.35], [-2.69, -1.85, 41.79], [2.97, -7.92, 41.76], [-0.53, -10.2, 41.41], [2.26, -10.19, 40.8], [4.82, -8.98, 40.45], [-4.66, -2.81, 40.42], [-1.08, -1.15, 39.86], [2.83, -11.87, 39.65], [2.84, -8.36, 39.68], [-0.17, -13.63, 39.65], [-0.22, -10.08, 39.67], [-2.33, -3.33, 39.46], [-1.78, -10.43, 38.9], [0.86, -11.24, 38.88], [3.41, -10.03, 38.53], [0.15, -13.51, 37.92], [2.7, -12.3, 37.57], [-0.72, -2.63, 37.54], [-0.17, -9.72, 36.98], [-5.34, -4.7, 36.76], [0.72, -11.68, 36.8], [-2.29, -2.97, 36.77], [3.72, -9.91, 36.79], [4.64, -8.41, 36.58], [2.16, -10.25, 36.02], [4.79, -11.07, 35.99], [-4.76, -2.86, 35.64], [-1.97, -2.83, 35.04], [0.56, -1.66, 34.7], [0.2, -11.2, 34.65], [3.74, -9.53, 34.15], [1.64, -9.77, 33.84], [-1.4, -1.02, 33.87], [-1.36, -11.57, 33.91], [-4.48, -2.71, 33.91], [2.54, -11.73, 33.75], [0.01, -13.51, 33.14], [-3.42, -3.88, 33.15], [-0.82, -2.7, 32.73], [-1.18, -11.4, 32.18], [1.41, -10.34, 31.86], [4.13, -11.0, 31.84], [1.58, -12.91, 31.09], [5.5, -9.51, 30.99], [-0.45, -9.71, 30.97], [2.6, -11.37, 30.93], [2.53, -7.87, 30.86], [0.31, -1.04, 30.6], [-2.15, -2.89, 30.29], [3.53, -9.17, 30.2], [-0.17, -11.29, 29.87]], "largest_force_eV_per_A": 0.169}, "notes_on_the_results": {"warnings": ["KTbS₂'s bare levels, and so the dipole, are those of its partly filled plane, and may be far from a real surface's. So may the line-up, where the crystals hardly bond.", "The joined cell has next to no gap in r²SCAN, so the offsets depend on how the states there are filled."]}, "run_times": ["structure search with the learned potential PET-MAD and D3 (240 atoms): 461 s on 16 vCPUs (Intel Xeon).", "r²SCAN+rVV10 potentials and edges of a bulk crystal in our DFT code, 2 runs (4 to 12 atoms): 4 to 6 s each on 16 vCPUs (AMD EPYC).", "HSE06 band edges of a bulk crystal in our DFT code (4 atoms): 38 s on 16 vCPUs (Intel Xeon).", "HSE06 band edges of a bulk crystal in our DFT code (12 atoms): 11 s on 16 vCPUs (AMD EPYC).", "r²SCAN+rVV10 relaxation of a slab in our DFT code, 4 runs (72 to 240 atoms): 110 to 3,679 s each on 16 vCPUs (Intel Xeon).", "r²SCAN+rVV10 single point of a slab in our DFT code, 3 runs (72 to 240 atoms): 83 to 837 s each on 16 vCPUs (Intel Xeon)."]}